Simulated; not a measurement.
{"material": "amorphous Al₆₃Si₂₈Y₉ oxide", "family": "silicate, aluminate and oxynitride glasses", "design": {"Al": 63, "Mg": 0, "Sr": 0, "La": 0, "Y": 9, "Sc": 0, "Ta": 0, "Ti": 0, "nitrogen": 0}, "nominal_atomic_percent": {"Al": 23.86, "Si": 10.61, "Y": 3.41, "O": 62.12}, "method": "One small cell of this glass, which a learned potential quenched from the melt. r²SCAN in the DFT code relaxed the atoms without spin, in a cell whose volume the potential had set, and HSE06 was run on the result. A gap lies between a cell's highest filled and lowest empty levels at Γ, so tail and defect states count. The formation energy is from the elements' crystals and O₂ and N₂ molecules, with no correction. The quench is many orders of magnitude faster than any real melt's, and the glass has no hydrogen or pores, so a deposited film may be denser or lighter. This composition may crystallise or unmix when it is really melted.", "check_against_measurements": "None of these values has been checked against measurements.", "atoms_in_the_cell": {"Al": 19, "O": 51, "Si": 9, "Y": 3}, "shows_crystalline_order": false, "formation_energy_ev_per_atom": -3.122, "r2scan_gap_ev": 3.871, "hse06_gap_ev": 4.96, "relaxation": {"converged": true, "steps": 7, "energy_change_ev": -0.082, "largest_force_left_ev_per_angstrom": 0.029}, "structure_from_the_learned_potential": {"cubic_cell_side_angstrom": 10.124, "positions_angstrom": {"Al": [[9.814, 7.286, 2.456], [7.474, 4.004, 5.107], [0.666, 8.072, 7.622], [0.107, 2.956, 4.819], [1.153, 5.279, 7.03], [4.344, 4.005, 9.534], [8.259, 5.182, 2.227], [6.656, 7.962, 2.96], [5.779, 0.743, 3.377], [8.287, 6.541, 7.068], [7.906, 0.99, 5.554], [0.321, 9.334, 4.617], [7.602, 4.3, 9.726], [6.132, 4.967, 7.563], [2.164, 5.57, 1.472], [9.652, 1.483, 9.287], [1.172, 8.629, 0.697], [0.075, 4.25, 9.88], [9.893, 5.957, 4.784]], "O": [[6.441, 6.64, 6.808], [2.519, 1.843, 2.263], [3.595, 2.7, 8.676], [6.176, 2.127, 2.373], [8.97, 0.154, 4.41], [1.114, 6.967, 1.27], [6.793, 4.513, 1.207], [6.062, 3.682, 8.934], [0.483, 1.548, 0.69], [4.201, 0.112, 3.267], [0.02, 7.667, 4.225], [1.235, 8.851, 9.1], [0.892, 9.385, 6.347], [0.013, 6.611, 6.686], [4.853, 0.292, 8.749], [8.889, 8.204, 7.826], [4.082, 7.899, 9.106], [2.189, 6.696, 7.655], [8.003, 7.009, 2.35], [6.832, 9.675, 2.526], [8.572, 0.161, 9.631], [2.566, 9.644, 1.167], [5.169, 4.52, 3.42], [7.726, 4.018, 3.419], [0.787, 4.534, 5.425], [3.05, 0.755, 6.994], [4.473, 5.4, 8.127], [0.065, 2.528, 3.068], [6.594, 8.163, 4.707], [1.107, 1.747, 5.486], [6.227, 1.155, 5.048], [4.46, 6.575, 5.021], [8.321, 5.529, 5.532], [0.775, 1.251, 8.109], [5.232, 7.052, 2.537], [2.927, 5.761, 2.984], [4.389, 3.64, 1.108], [8.888, 3.014, 9.492], [7.79, 5.353, 8.284], [7.673, 0.414, 7.21], [6.132, 3.791, 6.248], [1.623, 9.837, 3.629], [9.883, 5.527, 3.052], [8.992, 5.172, 0.556], [0.922, 4.401, 8.437], [8.615, 2.648, 5.537], [6.634, 8.606, 8.841], [4.906, 8.657, 6.738], [9.87, 8.974, 1.714], [1.304, 3.978, 1.12], [3.078, 5.606, 10.06]], "Si": [[5.128, 8.889, 8.347], [5.571, 7.526, 5.748], [2.755, 0.239, 2.656], [1.127, 2.518, 1.868], [5.677, 3.656, 2.099], [7.945, 9.434, 8.385], [4.436, 5.999, 3.458], [1.493, 0.813, 6.689], [3.409, 6.481, 8.727]], "Y": [[8.686, 0.578, 2.131], [5.066, 1.844, 7.1], [2.78, 0.83, 9.343]]}}, "structure_relaxed_by_dft": {"cubic_cell_side_angstrom": 10.124, "positions_angstrom": {"Al": [[9.796, 7.272, 2.459], [7.469, 4.004, 5.101], [0.657, 8.075, 7.626], [0.112, 2.955, 4.829], [1.145, 5.276, 7.04], [4.363, 4.005, 9.535], [8.245, 5.173, 2.228], [6.644, 7.962, 2.935], [5.769, 0.748, 3.373], [8.284, 6.527, 7.067], [7.908, 0.989, 5.542], [0.33, 9.324, 4.608], [7.591, 4.298, 9.734], [6.145, 4.971, 7.563], [2.165, 5.581, 1.483], [9.65, 1.485, 9.283], [1.164, 8.632, 0.713], [0.063, 4.252, 9.879], [9.888, 5.954, 4.772]], "O": [[6.443, 6.643, 6.806], [2.536, 1.851, 2.25], [3.592, 2.721, 8.647], [6.142, 2.127, 2.362], [8.984, 0.162, 4.398], [1.099, 6.97, 1.286], [6.784, 4.514, 1.207], [6.068, 3.66, 8.914], [0.487, 1.54, 0.692], [4.194, 0.1, 3.275], [0.014, 7.658, 4.227], [1.225, 8.827, 9.11], [0.881, 9.39, 6.351], [0.012, 6.612, 6.704], [4.863, 0.297, 8.747], [8.886, 8.209, 7.831], [4.086, 7.901, 9.084], [2.207, 6.671, 7.646], [7.997, 7.001, 2.358], [6.843, 9.687, 2.527], [8.579, 0.156, 9.628], [2.555, 9.653, 1.168], [5.177, 4.523, 3.42], [7.735, 4.004, 3.419], [0.787, 4.546, 5.43], [3.043, 0.723, 7.028], [4.484, 5.384, 8.156], [0.073, 2.516, 3.073], [6.603, 8.158, 4.688], [1.133, 1.753, 5.498], [6.232, 1.159, 5.041], [4.478, 6.561, 5.025], [8.317, 5.539, 5.522], [0.783, 1.253, 8.113], [5.211, 7.057, 2.543], [2.917, 5.748, 2.999], [4.391, 3.649, 1.1], [8.884, 3.011, 9.502], [7.793, 5.342, 8.286], [7.693, 0.41, 7.205], [6.127, 3.797, 6.245], [1.611, 9.856, 3.616], [9.875, 5.523, 3.046], [8.985, 5.186, 0.543], [0.915, 4.384, 8.437], [8.623, 2.649, 5.542], [6.633, 8.615, 8.839], [4.937, 8.673, 6.72], [9.856, 8.97, 1.733], [1.29, 3.978, 1.117], [3.074, 5.629, 10.071]], "Si": [[5.126, 8.891, 8.326], [5.585, 7.53, 5.73], [2.755, 0.244, 2.651], [1.131, 2.516, 1.864], [5.67, 3.662, 2.101], [7.945, 9.439, 8.385], [4.435, 5.991, 3.462], [1.492, 0.809, 6.698], [3.417, 6.474, 8.729]], "Y": [[8.689, 0.581, 2.144], [5.07, 1.884, 7.12], [2.797, 0.849, 9.344]]}}, "run_times": ["a learned potential's quench at 7 K/ps in LAMMPS, 4 melts to a run, 4 runs (399 to 401 atoms): 4,244 to 5,227 s each on 4 vCPUs (AMD EPYC).", "a learned potential's quench of 6 small cells in LAMMPS (79 atoms): 235 s on 4 vCPUs (AMD EPYC).", "r²SCAN relaxation, 6 runs (79 to 82 atoms): 13 to 37 s each on 16 vCPUs (AMD EPYC, Intel Xeon).", "r²SCAN single point, 6 runs (79 to 82 atoms): 8 to 15 s each on 16 vCPUs (AMD EPYC, Intel Xeon).", "HSE06 single point, 6 runs (79 to 82 atoms): 13 to 24 s each on 16 vCPUs (AMD EPYC, Intel Xeon)."]}